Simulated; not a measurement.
{"reaction": "Ru(CH2CHCH2)2(cod) + BH3 → RuH(CH2CHCH2)(cod) + BH2CH2CHCH2", "what": "Exchange of ligands in the gas: CH2CHCH2 on Ru changes places with H on the B of BH3.", "abbreviations": {"cod": "1,5-cyclooctadiene, C8H12", "CH2CHCH2": "allyl"}, "about": "One reaction of two uncharged molecules in the gas. The first is a precursor for atomic layer or chemical vapour deposition, a fragment of one or the product of its earlier exchanges, and the other a co-reactant, etchant, by-product or radical that it may meet. Such reactions run where doses overlap, and are only analogues of those on a surface. The reaction was listed by rule, so the same pair may react faster in another way, and its molecules may never have been made. Each is taken as a monomer, though some, such as BH3 and many of Al's, dimerise. Formulas show which atoms are joined, and no multiple bonds.", "method": {"program": "PySCF 2.15.1, in Gaussian basis sets with density fitting. Elements beyond Kr have scalar-relativistic core potentials, and lighter ones no relativity.", "search": "The learned potential OrbMol-v2 searched each molecule's shapes, conformers and spins. It sought the path from random guesses with the bonds half made, and by drawing the free molecules together, and followed each saddle down on both sides. Isomers of one complex are taken to interconvert freely.", "structures": "The lowest few forms of each molecule and the lowest path's saddles were relaxed in ωB97X-D3(BJ), in def2-TZVP with def2-SVP on C and H. So were that path's intermediates, and the reactants' complex and the deepest one where the potential binds them by over 34 kJ/mol, in one whole spin. That functional also gave the harmonic vibrations (by finite differences), the dipoles, the Mayer bond orders and the Hirshfeld charges, whose free atoms are spherical, spin-restricted Hartree–Fock ones.", "energies": "Single points on those structures in def2-TZVPD, with no counterpoise correction. ωB97M-V is the main method, and each molecule has the spin that is lowest in it. Open shells are unrestricted, and so is a singlet saddle, pair's complex or molecule with a partly filled d shell, where ωB97X-D3(BJ) finds that lower. Those states were tested for stability only in that functional, from which the others start. The d⁰ molecules of Cr, Ru and Os were tested too, unless a doubt says otherwise, but are taken as open shells only where all four functionals prefer that by 8 kJ/mol or more, since exact exchange favours it. Other singlet molecules are restricted and untested. r²SCAN has no exact exchange, and usually puts barriers too low. Spin–orbit coupling is left out, but for the levels of free O, OH and halogen atoms, which are from separate first-order PBE0 runs in our DFT code.", "thermal_terms": "Ideal gases at 1 bar, of rigid rotors with unscaled harmonic vibrations, each in one conformer. The entropy of modes under about 100 cm⁻¹ is damped by Grimme's formula. All the methods share these terms.", "rates": "Transition-state theory from the free reactants over each saddle, with Eckart's tunnelling. That is in series with their meeting, as hard spheres 5 Å across, and with the products' parting, by detailed balance with such a meeting (or for a single product, with its falling apart at kT/h). They're forward rates, in the limit of high pressure, with any complex in a steady state. An error of 10 kJ/mol changes one eightfold at 300 °C. The shared entropies' error can be tenfold too, and isn't in the spread."}, "known_errors": ["Against measurements on small molecules, ωB97M-V missed three of our five marks. Its reaction enthalpies are off by 7 kJ/mol on average (8%) in 27 cases with no transition metal, which passed, and by 20 (24%) in 14 with one, which missed. Its 16 rates of abstraction are off threefold on average, which passed. Its 12 other rates are off twentyfold, and their changes between like cases by 106%, which missed. The worst are its only two of transition metals: Ti(NMe2)4 with NH3 is ten million times too slow, for no known reason, and Fe(CO)4 with H2, which changes spin, 20,000 times too fast. Its 20 activation energies are off by 7 kJ/mol (42%), which missed. In that order CCSD(T), which lacks that Ti case, is off by 6%, 16%, elevenfold, eightfold and 21%. Four more cases have no calculated rate. Nearly all the rates are of silanes and germanes, and none is of Mo, W, Ru, Rh or Ir, nor of an exchange between centres, a silylation, an addition to an oxo or a transfer of O.", "In 47 random cases with a rate, most of them small, a separate search from other random starts gave one over ten times higher in 1 (2%), by 300,000 times, and over ten times lower in 2.", "DFT refines only the potential's lowest saddle for a stage, unless that fails. "], "molecules": {"Ru(CH2CHCH2)2(cod)": {"spin": "singlet", "reacting_bonds": ["Ru–C 2.17 Å, order 0.49; summed over that group's 3 donor atoms, 1.85"], "charges_e": ["Ru +0.40"], "dipole_D": 0.11, "symmetry_number": 2}, "BH3": {"spin": "singlet", "reacting_bonds": ["B–H 1.20 Å, order 0.98"], "charges_e": ["B +0.18"], "dipole_D": 0.0, "symmetry_number": 6}, "RuH(CH2CHCH2)(cod)": {"spin": "singlet", "reacting_bonds": ["Ru–H 1.53 Å, order 0.92"], "charges_e": ["Ru +0.35"], "dipole_D": 1.11, "symmetry_number": 1}, "BH2CH2CHCH2": {"spin": "singlet", "reacting_bonds": ["B–C 1.57 Å, order 1.07"], "charges_e": ["B +0.10"], "dipole_D": 1.34, "symmetry_number": 1}}, "reaction_enthalpy_at_298_K_kJ_mol": {"ωB97M-V": 52.3, "PW6B95-D3(BJ)": 49.7, "PBE0-D3(BJ)": 37.8, "r²SCAN-D4": 38.6, "range": "14.5 kJ/mol, 33% of their mean size", "signs": "agree"}, "of_which_zero_point_kJ_mol": -3.7, "reaction_entropy_at_298_K_J_mol_K": 78.1, "ωB97M-V_reaction_free_energy_at_1_bar_kJ_mol": {"100 °C": 23.5, "200 °C": 16.2, "300 °C": 9.1, "400 °C": 2.0}, "paths": [{"whole_spin": "singlet", "tries": 216, "path": "The lowest found. A lower one may exist.", "stages": [{"saddle_between": "the reactants' complex and an intermediate with both the old and the new bonds, by descents on the potential, whose saddle is like this one", "imaginary_mode_cm-1": "179i", "enthalpy_over_the_free_reactants_at_298_K_kJ_mol": {"ωB97M-V": 41.1, "PW6B95-D3(BJ)": 31.1, "PBE0-D3(BJ)": 30.2, "r²SCAN-D4": 33.9, "range": "10.9 kJ/mol, 32% of their mean size", "signs": "agree"}, "of_which_zero_point_kJ_mol": 14.7, "entropy_at_298_K_J_mol_K": -151.5, "parting": ["Ru–C 2.21 Å, order 0.49; summed over that group's 3 donor atoms, 1.36", "B–H 1.20 Å, order 0.92"], "forming": ["Ru–H 2.87 Å, order 0.00", "B–C 1.89 Å, order 0.60"], "charge_on_the_first_reactants_atoms_e": 0.4, "structure_Å": "Ru 0.00 0.00 0.00; C -0.87 -2.04 0.12; H -0.19 -2.77 -0.31; H -1.31 -2.32 1.08; C -1.65 -1.21 -0.73; H -2.59 -0.82 -0.33; C -1.08 -0.60 -1.86; H -1.67 0.15 -2.40; H -0.35 -1.12 -2.48; C 0.17 2.21 -0.64; H 0.40 2.37 -1.70; H 0.84 2.69 0.07; C -1.12 1.88 -0.28; H -1.88 1.77 -1.05; C -1.55 1.71 1.10; H -0.88 2.19 1.82; H -2.57 2.10 1.19; C 1.44 0.67 1.51; H 0.98 1.48 2.07; C 1.02 -0.62 1.84; H 0.23 -0.71 2.60; C 1.85 -1.87 1.63; H 2.65 -1.91 2.39; H 1.21 -2.74 1.81; C 2.44 -1.94 0.22; H 3.46 -1.53 0.19; H 2.54 -3.00 -0.09; C 1.59 -1.22 -0.82; H 1.17 -1.87 -1.59; C 1.81 0.12 -1.21; H 1.54 0.38 -2.23; C 2.89 0.97 -0.58; H 3.88 0.60 -0.93; H 2.81 1.99 -0.97; C 2.83 0.98 0.95; H 3.56 0.27 1.38; H 3.15 1.97 1.32; B -2.36 0.26 2.00; H -3.36 0.01 1.35; H -2.60 0.86 3.03; H -1.69 -0.71 2.21"}, {"no_saddle_in_DFT": "On the potential the free products can fall together into an intermediate with both the old and the new bonds with no barrier. ωB97X-D3(BJ) single points at 21 places on that approach, from +11 to -119 kJ/mol over those molecules in their lowest spins, rise by 4 kJ/mol, so there may be a barrier of up to about that, but a search from their top found no saddle of this reaction."}], "lowest_complexes_found": [{"what": "the products' complex", "enthalpy_over_the_free_reactants_at_298_K_kJ_mol": {"ωB97M-V": -100.1, "PW6B95-D3(BJ)": -99.2, "PBE0-D3(BJ)": -112.9, "r²SCAN-D4": -101.4, "range": "13.7 kJ/mol, 13% of their mean size", "signs": "agree"}, "entropy_at_298_K_J_mol_K": -128.7, "parting": ["Ru–C 3.40 Å, order 0.00; summed over that group's 3 donor atoms, 0.02", "B–H 1.36 Å, order 0.55"], "forming": ["Ru–H 1.72 Å, order 0.38", "B–C 1.60 Å, order 1.04"], "other_bonds_between_the_two": ["Ru–B 2.22 Å, order 0.42", "Ru–H 1.75 Å, order 0.35"], "charge_on_the_first_reactants_atoms_e": 0.17}, {"what": "an intermediate with both the old and the new bonds", "enthalpy_over_the_free_reactants_at_298_K_kJ_mol": {"ωB97M-V": -82.7, "PW6B95-D3(BJ)": -86.1, "PBE0-D3(BJ)": -94.8, "r²SCAN-D4": -87.9, "range": "12.1 kJ/mol, 14% of their mean size", "signs": "agree"}, "entropy_at_298_K_J_mol_K": -141.4, "parting": ["Ru–C 2.31 Å, order 0.53; summed over that group's 3 donor atoms, 0.90", "B–H 1.35 Å, order 0.46"], "forming": ["Ru–H 1.69 Å, order 0.44", "B–C 1.62 Å, order 0.99"], "other_bonds_between_the_two": ["Ru–B 2.78 Å, order 0.13"], "charge_on_the_first_reactants_atoms_e": 0.29}]}], "rates": {"°C": [100, 200, 300, 400], "log10_rate_constant_cm3_per_molecule_and_s": {"ωB97M-V": [-20.1, -18.7, -17.8, -17.1], "PW6B95-D3(BJ)": [-18.7, -17.6, -16.9, -16.3], "PBE0-D3(BJ)": [-18.6, -17.5, -16.8, -16.2], "r²SCAN-D4": [-19.1, -17.9, -17.1, -16.5], "range": [1.5, 1.2, 1.0, 0.9]}, "ωB97M-V_log10_chance_per_collision": [-10.9, -9.5, -8.6, -8.0], "ωB97M-V_limited_at_300_°C_by": "a saddle", "ωB97M-V_tunnelling_factor_at_the_highest_saddle": [1.0, 1.0, 1.0, 1.0]}, "doubts": ["Some of these results are doubtful; see the notes after them."], "notes_on_the_results": {"doubts": ["A stage of the singlet path has no saddle in DFT, and its rate takes that stage to be no bottleneck."]}, "run_times": ["search over shapes, conformers and spins, with the learned potential OrbMol-v2, 2 runs (30 to 37 atoms): 175 to 225 s each on 16 vCPUs (AMD EPYC).", "ωB97X-D3(BJ) relaxations and vibrations, and single points in four functionals, in PySCF (37 atoms): 7,292 s on 16 vCPUs (AMD EPYC).", "search over shapes, conformers and spins, with the learned potential OrbMol-v2, 2 runs (4 to 11 atoms): 12 to 22 s each on 4 vCPUs (AMD EPYC, Intel Xeon).", "ωB97X-D3(BJ) relaxations and vibrations, and single points in four functionals, in PySCF, 2 runs (4 to 11 atoms): 14 to 222 s each on 4 vCPUs (AMD EPYC, Intel Xeon).", "ωB97X-D3(BJ) relaxations and vibrations, and single points in four functionals, in PySCF (30 atoms): 4,984 s on 8 vCPUs (AMD EPYC).", "search for a reaction's path, with the learned potential OrbMol-v2, 2 runs (41 atoms): 3,289 to 3,594 s each on 16 vCPUs (AMD EPYC).", "ωB97X-D3(BJ) saddle search and vibrations, and single points in four functionals, in PySCF (41 atoms): 8,297 s on 16 vCPUs (AMD EPYC).", "ωB97X-D3(BJ) single points along a path, and a saddle search from its top, in PySCF (41 atoms): 42,291 s on 16 vCPUs (Intel Xeon).", "ωB97X-D3(BJ) relaxation of a complex, its vibrations, and single points in four functionals, in PySCF, 2 runs (41 atoms): 10,014 to 12,295 s each on 16 vCPUs (AMD EPYC)."]}